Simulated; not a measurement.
{"formula": "Fr2HgH4", "space_group": "Pnma", "property": "relaxed structure and formation energy", "method": {"name": "r²SCAN", "program": "our DFT code", "known_error": "On compounds other than oxides and halides in our tests, it missed measured formation enthalpies by 0.06 eV per atom and volumes by 1.6% on average."}, "notes": ["The values with spin–orbit coupling rest on a further run, with no atom moved. All the others leave it out. In our tests on six compounds, our DFT code and VASP differed by 0.01 eV per atom on average in the coupling's effect on the formation energy.", "The hull is built from a list of measured and predicted phases of these elements, in the same method. Most of those were relaxed by a learned potential and then loosely by DFT, which in a few left the potential's cell as it was.", "The formation energy leaves out zero-point energy, which matters with so much hydrogen.", "A label such as Fr1 counts that element's sites, in the structure's order.", "The formation energy is relative to bcc Fr (a calculated form, as the solid has never been made), solid Hg and H₂ molecules.", "Our list of phases has no other structure of this formula, so none was compared.", "Nearly all the compounds of Fr from which the hull is built are copies of like elements' compounds, so a missing competing phase is likelier than usual.", "Francium has no stable isotope, so this crystal is radioactive.", "The gap in r²SCAN is typically 20 to 30% too narrow, by our tests."], "values": {"formation_energy_eV_per_atom": -0.169, "energy_above_hull_meV_per_atom": 0, "band_gap_eV": 3.45, "gap_is_direct": false, "least_direct_gap_eV": 3.48, "density_g_per_cm3": 6.2, "volume_Å3_per_atom": 24.89, "magnetic_order": "none", "formation_energy_with_spin_orbit_eV_per_atom": -0.19, "band_gap_with_spin_orbit_eV": 3.43, "least_direct_gap_with_spin_orbit_eV": 3.45, "dimensions_of_bonding": 3, "is_polar": false, "nearest_neighbours_Å": {"Hg–H": 1.79, "Fr–H": 3.18}, "neighbours": {"Fr1": "9 H at 3.18 to 3.48 Å", "Fr2": "11 H at 3.33 to 3.82 Å and 2 Hg at 3.80 and 3.85 Å (Hg–Fr–Hg 102°)", "Hg": "4 H (1 at 1.79 and 3 at 1.81 Å) [HgH₄ tetrahedron]", "H1": "1 Hg at 1.81 Å and 5 Fr at 3.26 to 3.68 Å", "H2": "1 Hg at 1.79 Å and 5 Fr at 3.32 to 3.82 Å", "H3": "1 Hg at 1.81 Å and 5 Fr at 3.18 to 3.60 Å"}, "lowest_mixture_of_other_formulas": [{"formula": "Fr3HgH5", "space_group": "I4/mcm", "share_of_atoms": 0.771, "formation_energy_eV_per_atom": -0.178, "structure_is_by_analogy": true}, {"formula": "H2", "share_of_atoms": 0.143}, {"formula": "FrHg2", "space_group": "Imma", "share_of_atoms": 0.086, "formation_energy_eV_per_atom": -0.266, "structure_is_by_analogy": true}], "energy_above_that_mixture_meV_per_atom": -9}, "structure": {"cell": {"a": 9.034, "b": 6.6, "c": 11.691}, "sites": [["Fr", "4c", 0.0155, 0.25, 0.1859], ["Fr", "4c", 0.3372, 0.25, 0.9079], ["Hg", "4c", 0.2582, 0.25, 0.5844], ["H", "4c", 0.1921, 0.25, 0.4379], ["H", "4c", 0.4558, 0.25, 0.5942], ["H", "8d", 0.1838, 0.0267, 0.6529]], "relaxed_in": "r²SCAN", "before_relaxation": {"source": "a guess, made by putting other elements into another crystal's structure, with its cell estimated from like compounds, by learned potentials and a fit to DFT's volumes", "space_group": "Pnma", "cell": {"a": 8.953, "b": 6.551, "c": 11.508}, "sites": [["Fr", "4c", 0.0149, 0.25, 0.1821], ["Fr", "4c", 0.3433, 0.25, 0.9085], ["Hg", "4c", 0.2609, 0.25, 0.587], ["H", "4c", 0.1884, 0.25, 0.4356], ["H", "4c", 0.4644, 0.25, 0.6004], ["H", "8d", 0.1831, 0.0187, 0.6567]]}}, "notes_on_the_results": {"notes": ["DFT reaches this structure both by itself and after a learned potential has taken the relaxation's first steps. No distortion of lower symmetry was looked for, except any that an order of spins or orbitals brings, so the crystal may be unstable against one.", "The relaxed crystal is itself among the listed phases, one built by analogy with a form of Cs₂ZnH₄.", "No moments survive from a start with parallel spins.", "The band gap is indirect, from Γ to a point near k = (0.21, 0, 0). At their nearest, the two edges' k-points lie 0.14 Å⁻¹ apart. The least direct gap lies at a point near k = (0.12, 0, 0). Here k is in the reciprocal axes of the conventional cell."]}, "run_times": {"relaxation_and_ground_state": ["The learned potential PET-MAD, first guess at the structure, which DFT may not use (28 atoms): 10 s on 4 vCPUs (Intel Xeon).", "Our DFT code, r²SCAN single point, 3 runs (28 atoms): from 36 s (12 k-points) to 3.4 min (18 k-points, spin-polarised) on 4 vCPUs (Intel Xeon), summing to 6.9 min.", "Our DFT code, r²SCAN single point (28 atoms, 60 k-points): 26 s on 16 vCPUs (Intel Xeon).", "Our DFT code, r²SCAN relaxation, 2 runs (28 atoms, 12 k-points): 43 s (4 steps) and 87 s (8 steps) on 16 vCPUs (Intel Xeon).", "Our DFT code, r²SCAN single point with band energies, 3 runs (28 atoms, 18 k-points): from 21 s (bands at 8 k-points) to 43 s (bands at 38 k-points) on 16 vCPUs (Intel Xeon), summing to 1.7 min.", "Our DFT code, r²SCAN+SOC single point with band energies (28 atoms, 12 k-points, bands at 14 k-points): 4.3 min on 16 vCPUs (Intel Xeon).", "Together these used 2.8 vCPU-hours."]}}